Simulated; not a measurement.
{"subject": "Diffusion of Cl along the Σ3 (111)[1-10] symmetric tilt boundary of Mo (bcc)", "series": ["Solutes and the host's own atoms diffusing along the Σ3 (111)[1-10] symmetric tilt boundary of Mo (bcc), in which the moving element changes", "Diffusion of Cl along grain boundaries of Mo (bcc), in which the boundary changes", "Diffusion of Cl along the Σ3 (111)[1-10] symmetric tilt boundary of metals, in which the host changes"], "method": "Plane-wave PAW r²SCAN in our DFT code, at a cutoff of 450 eV, with no spin–orbit coupling, zero-point energy, tunnelling or entropy. The periodic cell has 120 sites and one defect, 8.9 Å from its images. Its size is fixed, as are the atoms at its second boundary, 13.9 Å away. The perfect crystal's cell has 128 sites, and meshes that are about as dense. A learned potential proposed the defect's forms and the hops between them, some of several atoms at once, within about 4.5 Å of the boundary. An optimiser of ours then relaxed on r²SCAN's forces the forms that might be lowest, and the forms and saddles of the lowest routes, aiming at 0.03 eV/Å, on 6 k-points and with a Gaussian smearing of 0.25 eV. Those runs had no spin. It passed by those of the host's hops that the potential, corrected by the case's DFT results, put about 0.3 eV or more under their route's top. Hops in which atoms pass from site to site in a ring round the cell were left out. Each relaxed hop was traced from end to end, in steps that move no atom by more than about 1 Å, so a short one may have no points but its ends and its top. No frequencies were calculated. Each energy is a single point on 30 k-points, with a search for lower electronic states, extrapolated from a smearing of 0.15 eV. There the program solves a few k-points and interpolates to the rest, and the search's trials take a coarser mesh. The other methods are such single points on r²SCAN's deciding structures, on 30 k-points, scaled to their own volume of Mo: PBEsol (390 eV, lengths × 0.9932) and RPBE (390 eV, lengths × 1.008). Lengths, charges and moments are r²SCAN's. A route is a chain of hops that carries Cl on without end, at least partly along the named direction, and its migration barrier is its highest point over that defect's lowest form. A guest and its vacancy or extra atom travel together, within about half the cell's width, so routes on which they part are left out. Each activation energy counts from the lowest state in its own cell, so where the boundary binds the mover it can have a higher one than the crystal and still carry more. An activation energy adds the cost of forming that defect from the lowest state of Cl in the same cell, with the host's atoms taken from or given to the perfect crystal.", "known_errors": "In random cases without a gap, a second search, twice as hard and on another potential, changed the easiest direction's value by 0.03 eV on average (2% of the mean value), and by over 0.1 eV in 4 of 32, and the other direction's by 0.02 eV on average (1% of the mean value), and by over 0.1 eV in 3 of 32. In tests, mostly of metals' grain boundaries, a new search in a cell of about twice the area changed the easiest direction's value by 0.15 eV on average (8% of the mean value), and by over 0.1 eV in 7 of 12, and the other direction's by 0.13 eV on average (6% of the mean value), and by over 0.1 eV in 3 of 11. One ordered boundary or interface at 0 K isn't a real one, which is more disordered and has many routes.", "lab_check": "This sort missed its lab check, of activation energies in metals. Differences between guests in one metal were off by 0.41 eV, or 148% of their measured size. Differences between metals' self-diffusion were off by 0.50 eV, or 54% of their measured size. Most guests' measurements are of the triple product, which includes segregation, and were compared with the route's top over the guest in the perfect crystal. The median of three of our higher-energy boundaries stood for a polycrystal. Each was taken in its easiest direction, though a real polycrystal needs the harder ones too.", "clean_boundary": {"method": "r²SCAN", "crystal": "bcc", "sigma": 3, "disorientation_deg": 60.0, "energy_J_m2": 2.026, "excess_volume_A": 0.26, "work_of_separation_J_m2": 4.41, "roomiest_hole_radius_A": 2.1, "roomiest_hole_radius_in_the_bulk_A": 1.76, "repeat_in_coincidence_cells": 1, "found_by": "A search of 2,861 trials on interatomic potentials, ranked by the learned PET-MAD, varied the grains' slide, the boundary's number of atoms and its repeat, at the crystal's composition. r²SCAN relaxed the lowest candidates, and this is the lowest of those that ended soundly, or the simplest that ties with it. Another form lies within 3% of its energy."}, "in_the_perfect_crystal": [{"defect": "Cl on a site", "searched": {"PET-MAD": {"starts": 5, "forms": 1}, "r²SCAN": {"forms": 1}}, "forms": [{"form": "A", "Cl": {"neighbours_A": {"Mo": [2.49, 2.49, 2.49, 2.49]}, "next_atom_beyond_those_A": 2.77, "Voronoi_volume_A3": 15.7, "from_the_nearest_Mo_site_A": 0.47, "Bader_charge_e": -0.8}, "over_the_lowest_form_eV": {"r²SCAN": 0.0}}], "lowest_form_over_the_lowest_state_of_Cl_here_eV": {"r²SCAN": 0.0, "PBEsol": 0.0, "RPBE": 0.0}}, {"defect": "Cl in place of Mo, with one Mo vacancy", "not_calculated": "The learned potential put this defect's forms, and any routes that it found, over 1 eV above another's."}, {"defect": "Cl as an interstitial, or on a site beside an interstitial Mo atom", "searched": {"PET-MAD": {"starts": 42, "forms": 2, "paths": 99}, "r²SCAN": {"forms": 2, "paths": 4, "further_tops_looked_at": 4}}, "forms": [{"form": "A", "Cl": {"neighbours_A": {"Mo": [2.17, 2.17, 2.17, 2.17]}, "next_atom_beyond_those_A": 2.86, "Voronoi_volume_A3": 12.3, "from_the_nearest_Mo_site_A": 1.76, "Bader_charge_e": -0.99}, "over_the_lowest_form_eV": {"r²SCAN": 0.0}}], "lowest_form_over_the_lowest_state_of_Cl_here_eV": {"r²SCAN": 2.98, "PBEsol": 3.1, "RPBE": 2.92}, "main_hops": [{"hop": 1, "between_forms": ["A", "A"], "atoms_that_move_A": [["Cl", 1.11]], "Cl_at_the_top": {"neighbours_A": {"Mo": [2.15, 2.15, 2.17, 2.38, 2.4]}, "next_atom_beyond_those_A": 2.9, "Voronoi_volume_A3": 12.5, "Bader_charge_e": -0.99}, "top_over_its_two_ends_eV": {"r²SCAN": [0.09, 0.09]}, "top_over_the_lowest_form_eV": {"r²SCAN": 0.09}}], "lowest_route_in_any_direction": {"hops_in_a_repeat": 3, "repeat_A": 2.74, "highest_hop": 1, "migration_barrier_eV": {"r²SCAN": 0.09, "PBEsol": 0.06, "RPBE": 0.08}}}], "at_the_boundary": [{"defect": "Cl on a site", "searched": {"PET-MAD": {"starts": 25, "forms": 10}, "r²SCAN": {"forms": 2}}, "forms": [{"form": "A", "Cl": {"height_A": 1.25, "neighbours_A": {"Mo": [2.35, 2.38, 2.4, 2.42, 2.55, 2.65]}, "next_atom_beyond_those_A": 3.16, "Voronoi_volume_A3": 14.7, "from_the_nearest_Mo_site_A": 0.56, "Bader_charge_e": -0.93}, "over_the_lowest_form_eV": {"r²SCAN": 0.0}}], "lowest_form_over_the_lowest_state_of_Cl_here_eV": {"r²SCAN": 0.0, "PBEsol": 0.0, "RPBE": 0.0}}, {"defect": "Cl in place of Mo, with one Mo vacancy", "not_calculated": "The learned potential put this defect's forms, and any routes that it found, over 1 eV above another's."}, {"defect": "Cl as an interstitial, or on a site beside an interstitial Mo atom", "searched": {"PET-MAD": {"starts": 212, "forms": 50, "paths": 1014}, "r²SCAN": {"forms": 12, "paths": 4, "further_tops_looked_at": 30}}, "forms": [{"form": "A", "Cl": {"height_A": 0.0, "neighbours_A": {"Mo": [2.27, 2.27, 2.4, 2.41, 2.43, 2.43]}, "next_atom_beyond_those_A": 3.21, "Voronoi_volume_A3": 13.2, "from_the_nearest_Mo_site_A": 2.03, "Bader_charge_e": -0.96}, "over_the_lowest_form_eV": {"r²SCAN": 0.0}}, {"form": "B", "Cl": {"height_A": 0.01, "neighbours_A": {"Mo": [2.27, 2.27, 2.4, 2.4, 2.42, 2.44]}, "next_atom_beyond_those_A": 3.2, "Voronoi_volume_A3": 13.2, "from_the_nearest_Mo_site_A": 2.03, "Bader_charge_e": -0.96}, "over_the_lowest_form_eV": {"r²SCAN": 0.0}}, {"form": "C", "Cl": {"height_A": 0.02, "neighbours_A": {"Mo": [2.26, 2.27, 2.37, 2.42, 2.43, 2.44]}, "next_atom_beyond_those_A": 3.22, "Voronoi_volume_A3": 13.2, "from_the_nearest_Mo_site_A": 2.01, "Bader_charge_e": -0.96}, "over_the_lowest_form_eV": {"r²SCAN": 0.01}}, {"form": "D", "Cl": {"height_A": 0.01, "neighbours_A": {"Mo": [2.33, 2.37, 2.39, 2.42, 2.44]}, "next_atom_beyond_those_A": 2.89, "Voronoi_volume_A3": 14.7, "from_the_nearest_Mo_site_A": 1.54, "Bader_charge_e": -0.89}, "host_atoms_well_off_their_sites": 1, "over_the_lowest_form_eV": {"r²SCAN": 0.1}}], "lowest_form_over_the_lowest_state_of_Cl_here_eV": {"r²SCAN": 0.11, "PBEsol": 0.13, "RPBE": 0.15}, "main_hops": [{"hop": 1, "between_forms": ["A", "C"], "atoms_that_move_A": [["Cl", 3.99]], "Cl_at_the_top": {"height_A": 0.48, "neighbours_A": {"Mo": [2.27, 2.31, 2.44, 2.54]}, "next_atom_beyond_those_A": 2.81, "Voronoi_volume_A3": 16.1, "Bader_charge_e": -0.84}, "top_over_its_two_ends_eV": {"r²SCAN": [1.32, 1.31]}, "top_over_the_lowest_form_eV": {"r²SCAN": 1.32}}, {"hop": 2, "between_forms": ["B", "C"], "atoms_that_move_A": [["Cl", 3.27]], "Cl_at_the_top": {"height_A": 0.45, "neighbours_A": {"Mo": [2.27, 2.31, 2.43, 2.56, 2.82, 2.83]}, "next_atom_beyond_those_A": 3.12, "Voronoi_volume_A3": 16.1, "Bader_charge_e": -0.84}, "top_over_its_two_ends_eV": {"r²SCAN": [1.34, 1.33]}, "top_over_the_lowest_form_eV": {"r²SCAN": 1.34}}], "lowest_route_along_[1-10]": {"hops_in_a_repeat": 4, "repeat_A": {"[1-10]": 4.46, "[11-2]": 0.0}, "highest_hop": 1, "migration_barrier_eV": {"r²SCAN": 1.32, "PBEsol": 1.53, "RPBE": 1.25}}, "lowest_route_along_[11-2]": {"hops_in_a_repeat": 3, "repeat_A": {"[1-10]": 2.23, "[11-2]": 3.86}, "highest_hop": 2, "migration_barrier_eV": {"r²SCAN": 1.34, "PBEsol": 1.55, "RPBE": 1.27}}}], "result": {"in the perfect crystal": {"carried_in_r²SCAN_by": "Cl as an interstitial, or on a site beside an interstitial Mo atom", "activation_energy_eV": {"r²SCAN": 3.07, "PBEsol": 3.16, "RPBE": 2.99}}, "along [1-10]": {"carried_in_r²SCAN_by": "Cl as an interstitial, or on a site beside an interstitial Mo atom", "activation_energy_eV": {"r²SCAN": 1.43, "PBEsol": 1.66, "RPBE": 1.4}}, "along [11-2]": {"carried_in_r²SCAN_by": "Cl as an interstitial, or on a site beside an interstitial Mo atom", "activation_energy_eV": {"r²SCAN": 1.46, "PBEsol": 1.68, "RPBE": 1.42}}, "segregation_energy_eV_negative_if_bound": {"r²SCAN": -1.93, "PBEsol": -1.72, "RPBE": -1.62}, "easiest_top_over_the_lowest_state_in_the_perfect_crystal_eV": {"r²SCAN": -0.49, "PBEsol": -0.06, "RPBE": -0.22}, "easiest_direction_less_the_perfect_crystal_eV": {"r²SCAN": -1.64, "PBEsol": -1.5, "RPBE": -1.59}, "agreement": "The methods agree on the sign. In r²SCAN, PBEsol and RPBE the activation energy is lower along the boundary. They span 0.14 eV, or 9% of the largest.", "with_the_segregation_energy_counted": {"about": "That difference plus the segregation energy is the change in the activation energy of the flux of Cl, while it's dilute and in equilibrium with the perfect crystal. A strongly bound one soon fills its sites, and then gains less.", "easiest_direction_less_the_perfect_crystal_eV": {"r²SCAN": -3.56, "PBEsol": -3.22, "RPBE": -3.21}, "agreement": "The methods agree on the sign. In r²SCAN, PBEsol and RPBE that flux has a lower activation energy along the boundary. They span 0.35 eV, or 10% of the largest."}, "second_code": "On the same structures and the relaxations' k-points, r²SCAN gives the easiest route a migration barrier of 1.33 eV in our DFT code and 1.33 eV in VASP, 0% apart.", "log10_rates": {"about": "The common logarithm of (kT/h) exp(−E/kT), per second, with that activation energy as E. The prefactor is assumed, and entropies and correlation are left out, so it may be off by a few powers of ten.", "at_100_C": {"easiest direction": {"r²SCAN": -6.4, "PBEsol": -9.5, "RPBE": -6.0, "spread": 3.5}, "perfect crystal": {"r²SCAN": -28.6, "PBEsol": -29.8, "RPBE": -27.5, "spread": 2.3}}, "at_400_C": {"easiest direction": {"r²SCAN": 2.4, "PBEsol": 0.7, "RPBE": 2.7, "spread": 2.0}, "perfect crystal": {"r²SCAN": -9.8, "PBEsol": -10.5, "RPBE": -9.2, "spread": 1.3}}}}, "structures": {"of": "Cl as an interstitial, or on a site beside an interstitial Mo atom, at the boundary, relaxed in r²SCAN", "cell_A": [[8.9117, 0.0, 0.0], [4.4559, 7.7178, 0.0], [0.0, 0.0, 27.8113]], "boundary_at_z_A": 13.91, "symbols": "Mo Mo Mo Mo Mo Mo Mo Mo Mo Mo Mo Mo Mo Mo Mo Mo Mo Mo Mo Mo Mo Mo Mo Mo Mo Mo Mo Mo Mo Mo Mo Mo Mo Mo Mo Mo Mo Mo Mo Mo Mo Mo Mo Mo Mo Mo Mo Mo Mo Mo Mo Mo Mo Mo Mo Mo Mo Mo Mo Mo Mo Mo Mo Mo Mo Mo Mo Mo Mo Mo Mo Mo Mo Mo Mo Mo Mo Mo Mo Mo Mo Mo Mo Mo Mo Mo Mo Mo Mo Mo Mo Mo Mo Mo Mo Mo Mo Mo Mo Mo Mo Mo Mo Mo Mo Mo Mo Mo Mo Mo Mo Mo Mo Mo Mo Mo Mo Mo Mo Mo Cl", "lowest_form_A": [[3.34, 1.93, 0.01], [1.06, 0.78, 1.22], [5.52, 3.34, 1.92], [5.62, 3.09, 25.91], [1.17, 0.51, 26.6], [5.57, 5.79, 0.01], [3.29, 4.64, 1.22], [7.74, 7.2, 1.92], [7.85, 6.95, 25.91], [3.4, 4.37, 26.6], [7.8, 1.93, 0.01], [5.51, 0.78, 1.22], [9.97, 3.34, 1.92], [10.08, 3.09, 25.91], [5.63, 0.51, 26.6], [10.03, 5.79, 0.01], [7.74, 4.64, 1.22], [12.2, 7.2, 1.92], [12.31, 6.95, 25.91], [7.85, 4.37, 26.6], [3.29, 2.06, 2.84], [1.06, 0.76, 3.78], [5.52, 3.34, 4.65], [3.29, 2.04, 5.55], [1.07, 0.75, 6.47], [5.53, 3.32, 7.37], [3.3, 2.03, 8.28], [1.07, 0.74, 9.19], [5.53, 3.3, 10.06], [3.3, 2.0, 10.99], [1.08, 0.71, 11.94], [5.58, 3.28, 12.66], [3.39, 1.82, 13.93], [5.64, 3.14, 15.14], [1.14, 0.56, 15.89], [3.38, 1.83, 16.83], [5.61, 3.12, 17.76], [1.15, 0.55, 18.63], [3.39, 1.83, 19.54], [5.62, 3.11, 20.45], [1.16, 0.54, 21.35], [3.39, 1.81, 22.27], [5.62, 3.1, 23.17], [1.16, 0.53, 24.05], [3.4, 1.8, 24.98], [5.52, 5.92, 2.84], [3.29, 4.62, 3.77], [7.75, 7.19, 4.65], [5.52, 5.9, 5.55], [3.29, 4.61, 6.46], [7.75, 7.18, 7.38], [5.53, 5.9, 8.28], [3.3, 4.6, 9.14], [7.76, 7.16, 10.07], [5.55, 5.89, 10.99], [3.37, 4.64, 11.78], [7.76, 7.15, 12.68], [5.55, 5.78, 13.92], [7.82, 7.0, 15.14], [3.46, 4.45, 16.04], [5.63, 5.71, 16.84], [7.83, 6.99, 17.75], [3.39, 4.41, 18.68], [5.62, 5.69, 19.55], [7.84, 6.97, 20.45], [3.39, 4.39, 21.36], [5.62, 5.67, 22.27], [7.85, 6.95, 23.17], [3.39, 4.38, 24.05], [5.62, 5.66, 24.98], [7.74, 2.06, 2.84], [5.52, 0.76, 3.77], [9.97, 3.34, 4.65], [7.75, 2.04, 5.55], [5.52, 0.75, 6.47], [9.98, 3.32, 7.37], [7.75, 2.03, 8.28], [5.52, 0.74, 9.19], [9.99, 3.31, 10.06], [7.74, 2.0, 11.0], [5.53, 0.72, 11.93], [9.87, 3.22, 12.62], [7.76, 1.91, 13.91], [9.94, 3.08, 15.2], [5.6, 0.56, 15.89], [7.82, 1.84, 16.82], [10.07, 3.13, 17.76], [5.61, 0.55, 18.63], [7.84, 1.83, 19.54], [10.07, 3.11, 20.46], [5.62, 0.53, 21.35], [7.85, 1.81, 22.27], [10.08, 3.09, 23.17], [5.62, 0.53, 24.05], [7.85, 1.8, 24.98], [9.97, 5.92, 2.84], [7.75, 4.62, 3.78], [12.2, 7.2, 4.65], [9.97, 5.9, 5.55], [7.75, 4.61, 6.47], [12.2, 7.19, 7.37], [9.98, 5.89, 8.28], [7.76, 4.6, 9.19], [12.21, 7.17, 10.06], [9.97, 5.88, 10.99], [7.75, 4.58, 11.93], [12.24, 7.18, 12.68], [9.95, 5.89, 13.89], [12.3, 7.04, 15.16], [7.82, 4.43, 15.89], [10.04, 5.71, 16.83], [12.29, 6.99, 17.76], [7.84, 4.4, 18.63], [10.07, 5.69, 19.54], [12.3, 6.98, 20.45], [7.85, 4.39, 21.35], [10.07, 5.67, 22.27], [12.31, 6.96, 23.17], [7.85, 4.38, 24.05], [10.08, 5.66, 24.98], [2.74, 4.16, 13.91]], "top_of_the_easiest_route_A": [[3.34, 1.93, 0.01], [1.06, 0.78, 1.22], [5.52, 3.34, 1.92], [5.62, 3.09, 25.91], [1.17, 0.51, 26.6], [5.57, 5.79, 0.01], [3.29, 4.64, 1.22], [7.74, 7.2, 1.92], [7.85, 6.95, 25.91], [3.4, 4.37, 26.6], [7.8, 1.93, 0.01], [5.51, 0.78, 1.22], [9.97, 3.34, 1.92], [10.08, 3.09, 25.91], [5.63, 0.51, 26.6], [10.03, 5.79, 0.01], [7.74, 4.64, 1.22], [12.2, 7.2, 1.92], [12.31, 6.95, 25.91], [7.85, 4.37, 26.6], [3.29, 2.07, 2.84], [1.07, 0.78, 3.77], [5.52, 3.36, 4.64], [3.3, 2.08, 5.55], [1.07, 0.8, 6.46], [5.53, 3.38, 7.37], [3.3, 2.1, 8.27], [1.08, 0.8, 9.18], [5.53, 3.4, 10.05], [3.27, 2.1, 10.99], [1.09, 0.81, 11.96], [5.54, 3.34, 12.67], [3.44, 1.86, 13.94], [5.6, 3.06, 15.14], [1.14, 0.4, 15.86], [3.37, 1.76, 16.86], [5.61, 3.08, 17.78], [1.15, 0.47, 18.65], [3.38, 1.77, 19.56], [5.61, 3.07, 20.45], [1.16, 0.49, 21.37], [3.39, 1.78, 22.27], [5.62, 3.07, 23.18], [1.16, 0.51, 24.05], [3.4, 1.79, 24.98], [5.52, 5.93, 2.84], [3.29, 4.64, 3.77], [7.75, 7.22, 4.65], [5.52, 5.94, 5.54], [3.29, 4.66, 6.46], [7.75, 7.23, 7.36], [5.53, 5.95, 8.26], [3.3, 4.67, 9.19], [7.75, 7.24, 10.05], [5.54, 5.92, 10.97], [3.33, 4.65, 11.9], [7.65, 7.22, 12.65], [5.57, 5.71, 13.9], [7.77, 6.92, 15.19], [3.41, 4.31, 15.93], [5.6, 5.59, 16.84], [7.83, 6.92, 17.77], [3.37, 4.34, 18.63], [5.61, 5.63, 19.55], [7.84, 6.91, 20.46], [3.38, 4.35, 21.36], [5.62, 5.64, 22.28], [7.85, 6.93, 23.18], [3.39, 4.36, 24.05], [5.62, 5.65, 24.98], [7.74, 2.07, 2.84], [5.52, 0.78, 3.77], [9.98, 3.36, 4.65], [7.75, 2.08, 5.55], [5.53, 0.79, 6.46], [9.98, 3.38, 7.36], [7.76, 2.1, 8.27], [5.53, 0.81, 9.13], [9.99, 3.38, 10.06], [7.8, 2.1, 10.98], [5.54, 0.88, 11.71], [9.99, 3.3, 12.6], [7.7, 1.87, 13.94], [10.06, 2.78, 15.15], [5.6, 0.55, 16.06], [7.84, 1.76, 16.85], [10.06, 3.02, 17.77], [5.61, 0.48, 18.68], [7.84, 1.77, 19.56], [10.07, 3.06, 20.46], [5.62, 0.48, 21.36], [7.84, 1.78, 22.27], [10.08, 3.07, 23.18], [5.62, 0.51, 24.05], [7.85, 1.79, 24.98], [9.97, 5.93, 2.84], [7.75, 4.64, 3.77], [12.21, 7.22, 4.65], [9.98, 5.94, 5.55], [7.76, 4.66, 6.46], [12.22, 7.23, 7.36], [9.98, 5.95, 8.29], [7.77, 4.67, 9.19], [12.23, 7.24, 10.04], [9.99, 5.97, 11.02], [7.74, 4.65, 11.9], [12.35, 7.22, 12.63], [10.03, 7.15, 13.76], [12.33, 6.92, 15.18], [7.79, 4.31, 15.93], [10.06, 5.62, 16.84], [12.29, 6.92, 17.77], [7.84, 4.34, 18.63], [10.07, 5.62, 19.54], [12.3, 6.91, 20.46], [7.85, 4.35, 21.36], [10.07, 5.63, 22.28], [12.3, 6.93, 23.18], [7.85, 4.36, 24.05], [10.08, 5.65, 24.98], [1.14, 4.96, 14.39]]}, "run_times": ["search for forms and paths on the learned potential PET-MAD, 18 runs (120 to 129 atoms): 2 to 2,077 s each on 8 vCPUs (AMD EPYC, Intel Xeon).", "search for forms and paths on the learned potential PET-MAD, 2 runs (119 to 121 atoms): 5,199 to 5,296 s each on 16 vCPUs (AMD EPYC).", "r²SCAN relaxations of forms, paths and saddles in our DFT code, 47 runs (120 to 129 atoms): 138 to 8,091 s each on 8 vCPUs (AMD EPYC, AMD EPYC 9755, Intel Xeon).", "r²SCAN single point, with a search for lower electronic states, in our DFT code, 6 runs (120 to 129 atoms): 265 to 1,088 s each on 16 vCPUs (AMD EPYC, Intel Xeon).", "PBEsol stresses of the perfect crystal, for its lattice, in our DFT code (1 atoms): 5 s on 16 vCPUs (AMD EPYC).", "PBEsol single point, with a search for lower electronic states, in our DFT code, 4 runs (120 to 129 atoms): 278 to 656 s each on 16 vCPUs (Intel Xeon).", "RPBE stresses of the perfect crystal, for its lattice, in our DFT code (1 atoms): 4 s on 16 vCPUs (AMD EPYC).", "RPBE single point, with a search for lower electronic states, in our DFT code, 4 runs (120 to 129 atoms): 209 to 553 s each on 16 vCPUs (AMD EPYC, Intel Xeon, Intel Xeon 6975P-C).", "r²SCAN single point, with a search for lower electronic states, in our DFT code, 6 runs (121 atoms): 39 to 48 s each on one H100.", "PBEsol single point, with a search for lower electronic states, in our DFT code, 4 runs (121 atoms): 21 to 25 s each on one H100.", "RPBE single point, with a search for lower electronic states, in our DFT code, 4 runs (121 atoms): 22 to 27 s each on one H100.", "PBEsol single point, with a search for lower electronic states, in our DFT code, 2 runs (120 to 128 atoms): 19 to 24 s each on one H200.", "RPBE single point, with a search for lower electronic states, in our DFT code, 2 runs (120 to 128 atoms): 18 to 21 s each on one H200."]}